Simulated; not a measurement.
{"material": "Fd-3m ZrMo₂(110) on Pnma CaSnO₃(100)", "family": "metals on semiconductors and insulators", "design": {"substrate": "CaSnO3", "film": "ZrMo2", "fit": 1}, "method": "One abrupt interface between two stoichiometric slabs in vacuum, at 0 K, with the film strained to the substrate. Indices are on the axes of each space group's standard setting. Each crystal was relaxed beforehand in r²SCAN+rVV10 in VASP. The learned potential PET-MAD ranked its faces and endings, and with D3 chose the arrangement, and but for magnetic metals and some other magnets set the film's thinning and inner displacements and each slab's far face, which DFT holds as they are. r²SCAN+rVV10 in our DFT code (PAW, 480 eV, dipole correction) relaxed up to 6 Å on each side of the interface, and the same atoms of each slab alone, for up to three pairs of endings. The values are those of the pair with the highest work of separation less the cost of its two cuts, which is the potential's less what the bare slabs gain in DFT. Band edges are those of the unstrained bulk crystals in HSE06, plus any spin–orbit shift from r²SCAN in VASP, lined up by the atoms' potentials in each slab's middle, and followed to the interface along any field there.", "check_against_measurements": {"summary": "The barriers were compared with published measurements on 249 pairs, whatever face was measured and with a pair's two barriers related by its measured gap, and were 0.45 eV off for electrons and 0.53 for holes (root mean square), with the largest misses on wide gaps. Their differences between two substrates under one metal beat predicting none, though for electrons only narrowly without the gaps of over 5 eV, but those between two metals on one substrate didn't: they were 0.44 eV off against 0.38, though 70% of those measured at 0.2 eV or more had the right sign. The works were compared with those of 62 pairs, mostly from liquid drops on ceramics or glass and then raised by 28% (the median by which the solid metals' calculated surface energies exceed their liquids' measured surface tensions), and were 0.76 J/m² too high on average, most of all on nitrides, SiC and diamond, and their differences were worse than predicting none (1.04 against 0.54 J/m²). The dipole is unchecked. Where two metals' barriers were calculated to differ by 0.65 eV or more, the measured difference was typically a third of that, so a ranking of metals is the calculation's, and may not hold in real contacts. The 25 electron barriers that were calculated at 0.6 eV or less, with 1.5 eV or more for holes, were 0.5 eV too low on average. About a fifth of the library was added after this comparison: most of its magnets, ordered alloys and semimetals, every crystal of over 24 atoms, and those with Pr, Nd or a noble gas. Eleven electron barriers with those metals, seven of them Cr's, were then 0.77 eV off, or 0.43 without Cr on BN, which was 2.2 eV too low. Three more were stopped unfinished.", "properties": {"electron barrier": {"bar": "missed, with an error in a change of substrate of 0.63 eV, against a bar of 0.40 and 1.31 for predicting no change", "least_change_taken_as_resolved": "0.65 eV"}, "hole barrier": {"bar": "missed, with an error in a change of substrate of 0.80 eV, against a bar of 0.40 and 1.71 for predicting no change", "least_change_taken_as_resolved": "0.8 eV"}}, "failed": {"a barrier's change between two metals on one substrate": "an error of 0.44 eV, against a bar of 0.40 and 0.38 for predicting no change", "work of separation": "an error in a change of 1.04 J/m², against a bar of 0.45 and 0.54 for predicting no change"}}, "known_limit": "Against measurements of liquid metals on crystals with a gap, this method's works of separation did worse than predicting no change. They are those of ideal, clean faces, and can be many times the measured ones, above all on diamond, SiC and nitrides.", "warnings": ["Nothing tests how far the two crystals would react in time, or whether this interface could be grown. Other faces, endings or oxygen contents can give very different values."], "caution": "Some of these results are doubtful; see the notes after them.", "substrate": {"formula": "CaSnO3", "space_group": "Pnma", "lattice_lengths_A": [5.683, 7.885, 5.51], "face": "(100)", "cells_in_the_ending": 1, "outer_planes_before_relaxing": "O₂, CaO at 0.9 Å, Sn₂O at 1.2 Å, Ca at 1.4 Å", "on_the_relaxed_bare_face": "each element's outermost atom lies at a depth of 0.0 Å for O, 0.6 Å for Ca and 1.0 Å for Sn", "hse06_gap_eV": 4.21, "r2scan_rvv10_gap_without_spin_orbit_coupling_eV": 3.25, "spin_orbit_coupling_included": true, "bare_ionisation_energy_eV": 8.12, "bare_electron_affinity_eV": 3.91}, "film": {"formula": "ZrMo2", "space_group": "Fd-3m", "lattice_lengths_A": [7.587, 7.587, 7.587], "face": "(110)", "cells_in_the_ending": 1, "outer_planes_before_relaxing": "Zr₂Mo₂, Mo₂ at 1.3 Å, Zr₂Mo₂ at 2.7 Å", "on_the_relaxed_bare_face": "each element's outermost atom lies at a depth of 0.0 Å for Mo and 0.0 Å for Zr", "note": "The lattice lengths are the unstrained crystal's, and the bare levels the strained film's.", "bare_work_function_eV": 3.87}, "fit": "1 cell of ZrMo₂(110) on 1 of CaSnO₃(100), with [1-10] along [001], in 43.4 Å² and 100 atoms; the film is strained by +3.9% and +2.7% in the plane and −3.0% along its normal", "values": {"electron_barrier_eV": -0.15, "hole_barrier_eV": 4.36, "work_of_separation_J_per_m2": 3.85, "shortest_distance_across_A": 2.03, "interface_dipole_eV": 0.11}, "standard_errors": {"electron_barrier_eV": 0.2, "hole_barrier_eV": 0.2, "interface_dipole_eV": 0.2}, "definitions": {"electron_barrier_eV": "The substrate's conduction edge less the Fermi level.", "hole_barrier_eV": "The Fermi level less the substrate's valence edge.", "work_of_separation_J_per_m2": "The energy to part the interface into two relaxed slabs, with the film still strained.", "shortest_distance_across_A": "The shortest distance between an atom of the substrate and one of the film.", "interface_dipole_eV": "How far joining raises the film's levels against the substrate's, from where a common vacuum level puts them.", "standard_errors": "Rough allowances for tied endings, a field in a slab, charge in r²SCAN's bands or a semimetal's gap on the k-mesh. They aren't statistical, and leave out the method's own error."}, "search": ["the learned potential PET-MAD, with D3's dispersion, relaxed 30 placings of 3 pairs of endings, and has a work of separation of 4.00 J/m² for this one", "CaSnO₃ ends, before relaxing and in one cell of its face, in O₂, CaO at 0.9 Å, Sn₂O at 1.2 Å, Ca at 1.4 Å", "ZrMo₂ ends, before relaxing and in one cell of its face, in Zr₂Mo₂, Mo₂ at 1.3 Å, Zr₂Mo₂ at 2.7 Å"], "other_endings": ["in the same DFT with ZrMo₂ ending in Mo, Zr₂Mo₂ at 1.3 Å, Mo₂ at 2.7 Å (the cut goes through a plane of Mo₂, and leaves it partly filled, with Mo), which ranks 0.52 J/m² behind: electron barrier 0.42 eV, hole barrier 3.79 eV, dipole −0.23 eV and work of separation 3.33 J/m², with a bare work function of 4.09 eV for ZrMo₂ and Mo–O nearest across (its joined cell's furthest atom, of O, moved 0.94 Å)", "in the same DFT with ZrMo₂ ending in Mo₂, Zr₂Mo₂ at 1.3 Å, Mo₂ at 2.7 Å, which ranks 0.74 J/m² behind: electron barrier 0.29 eV, hole barrier 3.92 eV, dipole −0.30 eV and work of separation 3.14 J/m², with a bare work function of 3.90 eV for ZrMo₂ and Mo–O nearest across (its joined cell's furthest atom, of O, moved 1.29 Å; less sure, for a rearranged joined cell and the start of a reaction or of mixing)"], "bonding": "shortest distance across 2.03 Å (Mo–O, the film's atom first); contacts within 1.17 times their covalent radii and 0.7 Å of both atoms' shortest: Mo–O 6.9 per nm² at 2.03–2.14 Å, Zr–O 9.2 per nm² at 2.03–2.26 Å", "structure": {"cell_A": [[5.51, 0.0, 0.0], [0.0, 7.885, 0.0], [0.0, 0.0, 46.08]], "symbols": "O O Ca O Sn Sn O Ca O O O O Ca O Sn Sn O Ca O O O O Ca O Sn Sn O Ca O O O O Ca O Sn Sn O Ca O O O O Ca O Sn Sn O Ca O O O O Ca O Sn Sn O Ca O O O O Ca O Sn Sn O Ca O O Mo Mo Zr Zr Mo Mo Mo Mo Zr Zr Mo Mo Mo Mo Zr Zr Mo Mo Mo Mo Zr Zr Mo Mo Mo Mo Zr Zr Mo Mo", "substrate_atoms": 70, "positions_from_the_learned_potential_A": [[3.82, 3.8, 6.93], [3.82, 0.14, 6.93], [2.99, 5.92, 7.56], [0.67, 1.97, 7.59], [5.47, 0.09, 7.97], [5.47, 3.85, 7.97], [5.25, 5.91, 8.01], [2.87, 1.97, 7.95], [1.73, 4.33, 8.92], [1.73, 7.5, 8.92], [4.53, 3.56, 9.73], [4.53, 0.38, 9.73], [0.1, 5.91, 10.42], [2.2, 1.97, 10.44], [2.76, 0.02, 10.69], [2.76, 3.92, 10.69], [3.31, 5.91, 10.85], [5.47, 1.97, 11.08], [1.11, 4.37, 11.86], [1.12, 7.46, 11.86], [3.84, 3.52, 12.41], [3.84, 0.43, 12.41], [2.68, 5.91, 13.25], [0.57, 1.97, 13.34], [0.0, 0.0, 13.55], [0.0, 3.94, 13.55], [4.94, 5.91, 13.77], [2.83, 1.97, 13.86], [1.67, 4.37, 14.69], [1.67, 7.46, 14.69], [4.42, 3.52, 15.25], [4.42, 0.43, 15.25], [0.08, 5.91, 16.09], [2.19, 1.97, 16.18], [2.76, 0.0, 16.4], [2.76, 3.94, 16.4], [3.32, 5.91, 16.61], [5.43, 1.97, 16.7], [1.09, 4.37, 17.54], [1.09, 7.46, 17.54], [3.84, 3.52, 18.1], [3.84, 0.43, 18.1], [2.68, 5.91, 18.93], [0.57, 1.97, 19.02], [0.0, 0.0, 19.24], [0.0, 3.94, 19.24], [4.94, 5.91, 19.45], [2.83, 1.97, 19.54], [1.67, 4.37, 20.38], [1.67, 7.46, 20.38], [4.45, 3.5, 20.97], [4.44, 0.45, 20.94], [0.11, 5.91, 21.77], [2.19, 1.98, 22.05], [2.78, 7.86, 22.01], [2.78, 3.98, 22.05], [3.36, 5.91, 22.29], [5.39, 1.94, 22.44], [1.18, 4.38, 23.36], [1.16, 7.49, 23.3], [3.9, 3.59, 23.75], [3.91, 0.3, 23.69], [2.66, 6.07, 24.56], [0.3, 1.95, 24.99], [5.48, 7.75, 25.08], [5.46, 4.02, 25.04], [3.55, 5.84, 26.65], [2.61, 1.87, 24.61], [2.41, 3.01, 26.5], [1.97, 0.19, 26.13], [0.94, 5.03, 39.15], [3.69, 0.86, 39.15], [0.93, 1.97, 38.0], [3.69, 3.92, 38.01], [5.07, 6.88, 38.09], [2.31, 6.88, 38.09], [3.69, 1.0, 36.77], [0.93, 4.89, 36.77], [3.68, 5.92, 35.5], [0.93, 7.85, 35.5], [2.31, 2.94, 35.47], [5.06, 2.94, 35.47], [0.92, 4.92, 34.19], [3.68, 0.97, 34.18], [0.93, 1.97, 32.88], [3.68, 3.92, 32.88], [5.06, 6.89, 32.88], [2.3, 6.89, 32.88], [3.69, 0.98, 31.58], [0.92, 4.9, 31.59], [3.68, 5.92, 30.36], [0.93, 7.87, 30.32], [2.3, 2.92, 30.25], [5.06, 2.92, 30.21], [0.89, 5.01, 29.04], [3.72, 0.84, 29.01], [1.09, 1.81, 27.54], [3.52, 4.07, 27.77], [5.04, 6.8, 27.84], [2.28, 6.96, 27.82]], "relaxed_positions_A": [[3.82, 3.8, 6.93], [3.82, 0.14, 6.93], [2.99, 5.92, 7.56], [0.67, 1.97, 7.59], [5.47, 0.09, 7.97], [5.47, 3.85, 7.97], [5.25, 5.91, 8.01], [2.87, 1.97, 7.95], [1.73, 4.33, 8.92], [1.73, 7.5, 8.92], [4.53, 3.56, 9.73], [4.53, 0.38, 9.73], [0.1, 5.91, 10.42], [2.2, 1.97, 10.44], [2.76, 0.02, 10.69], [2.76, 3.92, 10.69], [3.31, 5.91, 10.85], [5.47, 1.97, 11.08], [1.11, 4.37, 11.86], [1.12, 7.46, 11.86], [3.84, 3.52, 12.41], [3.84, 0.43, 12.41], [2.68, 5.91, 13.25], [0.57, 1.97, 13.34], [0.0, 0.0, 13.55], [0.0, 3.94, 13.55], [4.94, 5.91, 13.77], [2.83, 1.97, 13.86], [1.67, 4.37, 14.69], [1.67, 7.46, 14.69], [4.42, 3.52, 15.25], [4.42, 0.43, 15.25], [0.08, 5.91, 16.09], [2.19, 1.97, 16.18], [2.76, 0.0, 16.4], [2.76, 3.94, 16.4], [3.32, 5.91, 16.61], [5.43, 1.97, 16.7], [1.09, 4.37, 17.54], [1.09, 7.46, 17.54], [3.84, 3.52, 18.1], [3.84, 0.43, 18.1], [2.68, 5.91, 18.93], [0.57, 1.97, 19.02], [0.0, 0.0, 19.24], [0.0, 3.94, 19.24], [4.94, 5.91, 19.45], [2.83, 1.97, 19.54], [1.67, 4.37, 20.38], [1.67, 7.46, 20.38], [4.43, 3.49, 20.93], [4.42, 0.46, 20.91], [0.12, 5.9, 21.81], [2.2, 1.97, 21.99], [2.77, 7.86, 22.03], [2.78, 3.96, 22.06], [3.36, 5.91, 22.23], [5.41, 1.95, 22.44], [1.19, 4.39, 23.34], [1.17, 7.45, 23.3], [3.9, 3.63, 23.74], [3.9, 0.27, 23.7], [2.68, 5.99, 24.51], [0.37, 1.94, 24.74], [5.51, 7.8, 25.1], [5.51, 3.96, 25.09], [3.58, 5.84, 26.58], [2.68, 1.9, 24.69], [2.25, 3.19, 26.46], [1.94, 0.31, 26.2], [1.0, 5.05, 39.14], [3.76, 0.87, 39.13], [1.0, 1.98, 37.99], [3.75, 3.94, 37.99], [5.13, 6.9, 38.08], [2.38, 6.9, 38.08], [3.75, 1.02, 36.76], [1.0, 4.91, 36.76], [3.75, 5.94, 35.49], [0.99, 7.87, 35.49], [2.37, 2.96, 35.46], [5.13, 2.96, 35.46], [0.99, 4.93, 34.17], [3.75, 0.99, 34.17], [0.99, 1.98, 32.87], [3.75, 3.93, 32.87], [5.12, 6.9, 32.87], [2.37, 6.9, 32.87], [3.75, 0.99, 31.57], [0.97, 4.92, 31.57], [3.72, 5.95, 30.34], [0.99, 7.89, 30.29], [2.34, 2.96, 30.22], [5.12, 2.92, 30.19], [0.95, 5.04, 29.01], [3.76, 0.92, 28.99], [1.11, 1.87, 27.61], [3.59, 4.06, 27.72], [5.07, 6.78, 27.8], [2.37, 6.99, 27.78]], "largest_force_eV_per_A": 0.024}, "notes_on_the_results": {"warnings": ["The Fermi level has reached r²SCAN's own conduction band, whose carriers hold it back, so the barriers are less sure. The edges are read just behind the relaxed atoms.", "A negative barrier's size isn't reliable, since the edges were corrected after the charge had settled, and the k-mesh misses the band's extremum. It means that there is little or no barrier, and that the other is about the gap.", "The joined cell has rearranged, moving an atom of O in CaSnO₃ by 2.0 Å, and another search could end elsewhere.", "The crystals have begun to react or mix, and the values include that. These atoms have lost at least half of their shortest bonds to their own crystal, and are bonded to the other: 1 O of CaSnO₃ (from Sn to Mo) and 1 O of CaSnO₃ (from Sn to Zr)."]}, "run_times": ["structure search with the learned potential PET-MAD and D3 (100 atoms): 287 s on 16 vCPUs (AMD EPYC).", "r²SCAN+rVV10 potentials and edges of a bulk crystal in our DFT code (20 atoms): 6 s on 16 vCPUs (AMD EPYC).", "HSE06 band edges of a bulk crystal in our DFT code (20 atoms): 8 s on 60 vCPUs (AMD EPYC).", "r²SCAN+rVV10 relaxation of a slab in our DFT code, 7 runs (30 to 100 atoms): 68 to 668 s each on 16 vCPUs (Intel Xeon).", "r²SCAN+rVV10 single point of a slab in our DFT code, 7 runs (30 to 100 atoms): 37 to 440 s each on 16 vCPUs (AMD EPYC, Intel Xeon)."]}